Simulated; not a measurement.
{"material": "Pm-3m ZrIr₃(111) on R-3m Ba₃V₂O₈(0001)", "family": "metals on semiconductors and insulators", "design": {"substrate": "Ba3V2O8", "film": "ZrIr3", "fit": 1}, "method": "One abrupt interface between two stoichiometric slabs in vacuum, at 0 K, with the film strained to the substrate. Indices are on the axes of each space group's standard setting. Each crystal was relaxed beforehand in r²SCAN+rVV10 in VASP. The learned potential PET-MAD ranked its faces and endings, and with D3 chose the arrangement, and but for magnetic metals and some other magnets set the film's thinning and inner displacements and each slab's far face, which DFT holds as they are. r²SCAN+rVV10 in our DFT code (PAW, 480 eV, dipole correction) relaxed up to 6 Å on each side of the interface, and the same atoms of each slab alone, for up to three pairs of endings. The values are those of the pair with the highest work of separation less the cost of its two cuts, which is the potential's less what the bare slabs gain in DFT. Band edges are those of the unstrained bulk crystals in HSE06, plus any spin–orbit shift from r²SCAN in VASP, lined up by the atoms' potentials in each slab's middle, and followed to the interface along any field there.", "check_against_measurements": {"summary": "The barriers were compared with published measurements on 249 pairs, whatever face was measured and with a pair's two barriers related by its measured gap, and were 0.45 eV off for electrons and 0.53 for holes (root mean square), with the largest misses on wide gaps. Their differences between two substrates under one metal beat predicting none, though for electrons only narrowly without the gaps of over 5 eV, but those between two metals on one substrate didn't: they were 0.44 eV off against 0.38, though 70% of those measured at 0.2 eV or more had the right sign. The works were compared with those of 62 pairs, mostly from liquid drops on ceramics or glass and then raised by 28% (the median by which the solid metals' calculated surface energies exceed their liquids' measured surface tensions), and were 0.76 J/m² too high on average, most of all on nitrides, SiC and diamond, and their differences were worse than predicting none (1.04 against 0.54 J/m²). The dipole is unchecked. Where two metals' barriers were calculated to differ by 0.65 eV or more, the measured difference was typically a third of that, so a ranking of metals is the calculation's, and may not hold in real contacts. The 25 electron barriers that were calculated at 0.6 eV or less, with 1.5 eV or more for holes, were 0.5 eV too low on average. About a fifth of the library was added after this comparison: most of its magnets, ordered alloys and semimetals, every crystal of over 24 atoms, and those with Pr, Nd or a noble gas. Eleven electron barriers with those metals, seven of them Cr's, were then 0.77 eV off, or 0.43 without Cr on BN, which was 2.2 eV too low. Three more were stopped unfinished.", "properties": {"electron barrier": {"bar": "missed, with an error in a change of substrate of 0.63 eV, against a bar of 0.40 and 1.31 for predicting no change", "least_change_taken_as_resolved": "0.65 eV"}, "hole barrier": {"bar": "missed, with an error in a change of substrate of 0.80 eV, against a bar of 0.40 and 1.71 for predicting no change", "least_change_taken_as_resolved": "0.8 eV"}}, "failed": {"a barrier's change between two metals on one substrate": "an error of 0.44 eV, against a bar of 0.40 and 0.38 for predicting no change", "work of separation": "an error in a change of 1.04 J/m², against a bar of 0.45 and 0.54 for predicting no change"}}, "known_limit": "Against measurements of liquid metals on crystals with a gap, this method's works of separation did worse than predicting no change. They are those of ideal, clean faces, and can be many times the measured ones, above all on diamond, SiC and nitrides. Our DFT code often warns that a k-mesh, which is shifted off Γ, lacks the crystal's symmetry. For 107 bulk crystals with that warning, the HSE06 gaps were within 0.1 eV of VASP's. Its effect on the slabs is untested.", "warnings": ["Nothing tests how far the two crystals would react in time, or whether this interface could be grown. Other faces, endings or oxygen contents can give very different values."], "substrate": {"formula": "Ba3V2O8", "space_group": "R-3m", "lattice_lengths_A": [5.751, 5.751, 21.286], "face": "(0001)", "cells_in_the_ending": 1, "outer_planes_before_relaxing": "Ba, O₃ at 0.6 Å, V at 1.2 Å, BaO₂ at 2.7 Å", "on_the_relaxed_bare_face": "each element's outermost atom lies at a depth of 0.0 Å for Ba, 0.4 Å for O and 1.0 Å for V", "hse06_gap_eV": 5.34, "r2scan_rvv10_gap_without_spin_orbit_coupling_eV": 4.16, "spin_orbit_coupling_included": true, "bare_ionisation_energy_eV": 5.45, "bare_electron_affinity_eV": 0.11}, "film": {"formula": "ZrIr3", "space_group": "Pm-3m", "lattice_lengths_A": [3.943, 3.943, 3.943], "face": "(111)", "cells_in_the_ending": 1, "outer_planes_before_relaxing": "ZrIr₃, ZrIr₃ at 2.3 Å", "on_the_relaxed_bare_face": "each element's outermost atom lies at a depth of 0.0 Å for Zr and 0.1 Å for Ir", "note": "The lattice lengths are the unstrained crystal's, and the bare levels the strained film's.", "bare_work_function_eV": 4.69}, "fit": "1 cell of ZrIr₃(111) on 1 of Ba₃V₂O₈(0001), with [1-10] along [1-210], in 28.6 Å² and 63 atoms; the film is strained by +3.1% and +3.1% in the plane and −1.3% along its normal", "values": {"electron_barrier_eV": 1.08, "hole_barrier_eV": 4.26, "work_of_separation_J_per_m2": 1.13, "shortest_distance_across_A": 2.18, "interface_dipole_eV": 3.49}, "standard_errors": {}, "definitions": {"electron_barrier_eV": "The substrate's conduction edge less the Fermi level.", "hole_barrier_eV": "The Fermi level less the substrate's valence edge.", "work_of_separation_J_per_m2": "The energy to part the interface into two relaxed slabs, with the film still strained.", "shortest_distance_across_A": "The shortest distance between an atom of the substrate and one of the film.", "interface_dipole_eV": "How far joining raises the film's levels against the substrate's, from where a common vacuum level puts them."}, "search": ["the learned potential PET-MAD, with D3's dispersion, relaxed 32 placings, and has a work of separation of 1.32 J/m² for this one", "Ba₃V₂O₈ ends, before relaxing and in one cell of its face, in Ba, O₃ at 0.6 Å, V at 1.2 Å, BaO₂ at 2.7 Å", "ZrIr₃ ends, before relaxing and in one cell of its face, in ZrIr₃, ZrIr₃ at 2.3 Å"], "other_endings": [], "bonding": "shortest distance across 2.18 Å (Zr–O, the film's atom first); contacts within 1.17 times their covalent radii and 0.7 Å of both atoms' shortest: Zr–O 3.5 per nm² at 2.18 Å, Ir–Ba 3.5 per nm² at 2.85 Å", "structure": {"cell_A": [[5.751, 0.0, 0.0], [-2.875, 4.98, 0.0], [0.0, 0.0, 48.0]], "symbols": "Ba O O O V O Ba O V O O O Ba Ba O O O V O Ba O V O O O Ba Ba O O O V O Ba O V O O O Ba Zr Ir Ir Ir Zr Ir Ir Ir Zr Ir Ir Ir Zr Ir Ir Ir Zr Ir Ir Ir Zr Ir Ir Ir", "substrate_atoms": 39, "positions_from_the_learned_potential_A": [[-2.87, 4.98, 7.42], [4.27, 2.44, 7.88], [1.5, 2.48, 7.88], [2.85, 0.06, 7.87], [2.88, 1.66, 8.47], [2.87, 4.97, 9.88], [0.0, 3.33, 9.96], [2.88, 1.64, 10.18], [5.75, 0.0, 11.59], [1.48, 4.17, 12.16], [-1.48, 4.17, 12.16], [-0.0, 1.62, 12.16], [2.88, 1.66, 12.74], [-0.0, 3.32, 14.37], [1.4, 0.81, 14.94], [4.35, 0.81, 14.94], [2.88, 3.36, 14.94], [5.75, 0.0, 15.52], [0.0, 3.32, 16.97], [2.88, 1.66, 17.1], [2.88, 4.98, 17.23], [-0.0, 3.32, 18.67], [-1.4, 2.51, 19.26], [1.4, 2.51, 19.26], [0.0, 4.94, 19.26], [0.0, 0.0, 19.83], [2.88, 1.66, 21.46], [1.4, 4.13, 22.04], [-1.4, 4.13, 22.04], [-0.0, 1.7, 22.04], [-0.0, 3.32, 22.59], [2.55, 1.43, 24.35], [0.1, 0.09, 24.18], [-0.07, 3.25, 24.28], [2.99, 1.73, 25.98], [1.81, 1.07, 27.13], [4.48, 1.02, 26.3], [3.11, 3.39, 26.26], [0.09, 3.38, 26.78], [-1.01, 2.76, 40.57], [0.43, 0.27, 40.58], [3.31, 0.27, 40.58], [1.87, 2.75, 40.58], [1.87, 4.42, 38.43], [3.32, 1.94, 38.41], [0.42, 1.94, 38.41], [-1.0, 4.41, 38.41], [1.87, 1.1, 36.15], [0.43, 3.59, 36.15], [3.31, 3.59, 36.15], [4.75, 1.1, 36.15], [-1.02, 2.75, 33.9], [0.44, 0.27, 33.92], [3.3, 0.26, 33.91], [1.86, 2.75, 33.91], [1.9, 4.44, 31.7], [3.28, 1.91, 31.64], [0.46, 1.9, 31.66], [-1.01, 4.45, 31.66], [1.83, 1.08, 29.27], [0.5, 3.62, 29.57], [3.29, 3.58, 29.5], [4.73, 1.08, 29.49]], "relaxed_positions_A": [[-2.87, 4.98, 7.42], [4.27, 2.44, 7.88], [1.5, 2.48, 7.88], [2.85, 0.06, 7.87], [2.88, 1.66, 8.47], [2.87, 4.97, 9.88], [0.0, 3.33, 9.96], [2.88, 1.64, 10.18], [5.75, 0.0, 11.59], [1.48, 4.17, 12.16], [-1.48, 4.17, 12.16], [0.0, 1.62, 12.16], [2.88, 1.66, 12.74], [0.0, 3.32, 14.37], [1.4, 0.81, 14.94], [4.35, 0.81, 14.94], [2.88, 3.36, 14.94], [5.75, 0.0, 15.52], [0.0, 3.32, 16.97], [2.88, 1.66, 17.1], [2.88, 4.98, 17.23], [0.0, 3.32, 18.67], [-1.4, 2.51, 19.26], [1.4, 2.51, 19.26], [0.0, 4.94, 19.26], [0.0, 0.0, 19.83], [2.88, 1.66, 21.46], [1.4, 4.13, 22.04], [-1.4, 4.13, 22.04], [0.0, 1.7, 22.04], [-0.0, 3.32, 22.6], [2.52, 1.44, 24.28], [0.1, 0.07, 24.2], [-0.06, 3.27, 24.28], [2.97, 1.72, 25.92], [1.81, 1.06, 27.1], [4.46, 1.01, 26.22], [3.1, 3.37, 26.21], [0.07, 3.37, 26.83], [-1.0, 2.77, 40.6], [0.44, 0.28, 40.62], [3.32, 0.27, 40.62], [1.88, 2.76, 40.62], [1.88, 4.43, 38.46], [3.33, 1.94, 38.45], [0.43, 1.94, 38.45], [-1.0, 4.41, 38.45], [1.88, 1.1, 36.19], [0.44, 3.6, 36.19], [3.32, 3.6, 36.19], [4.75, 1.1, 36.19], [-1.0, 2.76, 33.94], [0.45, 0.28, 33.96], [3.31, 0.27, 33.95], [1.88, 2.75, 33.95], [1.91, 4.43, 31.78], [3.28, 1.91, 31.67], [0.48, 1.9, 31.68], [-1.0, 4.49, 31.68], [1.86, 1.1, 29.28], [0.53, 3.64, 29.63], [3.31, 3.59, 29.57], [4.74, 1.06, 29.56]], "largest_force_eV_per_A": 0.034}, "run_times": ["structure search with the learned potential PET-MAD and D3 (63 atoms): 163 s on 16 vCPUs (AMD EPYC).", "r²SCAN+rVV10 potentials and edges of a bulk crystal in our DFT code (13 atoms): 6 s on 16 vCPUs (AMD EPYC).", "HSE06 band edges of a bulk crystal in our DFT code (13 atoms): 21 s on 16 vCPUs (AMD EPYC).", "r²SCAN+rVV10 relaxation of a slab in our DFT code, 3 runs (24 to 63 atoms): 83 to 341 s each on 16 vCPUs (Intel Xeon).", "r²SCAN+rVV10 single point of a slab in our DFT code, 3 runs (24 to 63 atoms): 40 to 197 s each on 16 vCPUs (AMD EPYC, Intel Xeon)."]}